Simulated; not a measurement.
{"series": "Reactions of Ti(CH3)Cl3 in the gas: exchange at Ti–Cl", "what_changes": "the other molecule", "about": "These values are gathered from the members' own records, and the series may have further members that aren't given here. A pair of members is compared in the methods that have both. The methods disagree on it if two put it in opposite orders, each by more than any stated margin, and it's otherwise too close to tell if one is within that margin. Signs are counted likewise. A percentage is null where the mean size is within the margin. Agreement between methods doesn't show that they're right.", "quantities": [{"quantity": "the reaction's enthalpy at 298 K, in kJ/mol", "methods_and_checks": ["Single points in def2-TZVPD in PySCF, on ωB97X-D3(BJ) structures (or in a few cases ωB97X-V's) that the learned potential OrbMol-v2 proposed, with harmonic thermal terms. Each is one reaction of free molecules in the gas, which was listed by rule, and the pair may react faster in another way. Against measurements on small molecules, ωB97M-V missed three of our five marks. Its reaction enthalpies are off by 7 kJ/mol on average (8%) in 27 cases with no transition metal, which passed, and by 20 (24%) in 14 with one, which missed. Its 16 rates of abstraction are off threefold on average, which passed. Its 12 other rates are off twentyfold, and their changes between like cases by 106%, which missed. The worst are its only two of transition metals: Ti(NMe2)4 with NH3 is ten million times too slow, for no known reason, and Fe(CO)4 with H2, which changes spin, 20,000 times too fast. Its 20 activation energies are off by 7 kJ/mol (42%), which missed. In that order CCSD(T), which lacks that Ti case, is off by 6%, 16%, elevenfold, eightfold and 21%. Four more cases have no calculated rate. Nearly all the rates are of silanes and germanes, and none is of Mo, W, Ru, Rh or Ir, nor of an exchange between centres, a silylation, an addition to an oxo or a transfer of O."], "members": [{"member": "Ti(CH3)Cl3 + (CH3)2NNH2 → Ti(CH3N(CH3)NH)(CH3)Cl2 + HCl", "ωB97M-V": 12.3, "PW6B95-D3(BJ)": 15.5, "PBE0-D3(BJ)": 16.1, "r²SCAN-D4": 20.5}, {"member": "Ti(CH3)Cl3 + (CH3)3CNH2 → Ti((CH3)3CNH)(CH3)Cl2 + HCl", "ωB97M-V": 53.1, "PW6B95-D3(BJ)": 56.1, "PBE0-D3(BJ)": 55.1, "r²SCAN-D4": 59.7}, {"member": "Ti(CH3)Cl3 + Al(C2H5)3 → Ti(C2H5)(CH3)Cl2 + Al(C2H5)2Cl", "note": "Its own record has doubts.", "ωB97M-V": -12.7, "PW6B95-D3(BJ)": -8.7, "PBE0-D3(BJ)": -7.9, "r²SCAN-D4": -4.8}, {"member": "Ti(CH3)Cl3 + Al(CH3)3 → Ti(CH3)2Cl2 + Al(CH3)2Cl", "note": "Its own record has doubts.", "ωB97M-V": -2.1, "PW6B95-D3(BJ)": 3.8, "PBE0-D3(BJ)": 3.9, "r²SCAN-D4": 7.2}, {"member": "Ti(CH3)Cl3 + Al(N(CH3)2)3 → Ti(N(CH3)2)(CH3)Cl2 + Al(N(CH3)2)2Cl", "ωB97M-V": -34.1, "PW6B95-D3(BJ)": -32.6, "PBE0-D3(BJ)": -36.1, "r²SCAN-D4": -33.0}, {"member": "Ti(CH3)Cl3 + AlH(CH3)2 → TiH(CH3)Cl2 + Al(CH3)2Cl", "ωB97M-V": 10.3, "PW6B95-D3(BJ)": 20.1, "PBE0-D3(BJ)": 20.8, "r²SCAN-D4": 26.4}, {"member": "Ti(CH3)Cl3 + AlH3 → TiH(CH3)Cl2 + AlH2Cl", "ωB97M-V": 19.7, "PW6B95-D3(BJ)": 29.1, "PBE0-D3(BJ)": 30.4, "r²SCAN-D4": 35.5}, {"member": "Ti(CH3)Cl3 + AlI3 → Ti(CH3)Cl2I + AlClI2", "ωB97M-V": 5.3, "PW6B95-D3(BJ)": 3.6, "PBE0-D3(BJ)": 5.4, "r²SCAN-D4": 2.2}, {"member": "Ti(CH3)Cl3 + BH3 → TiH(CH3)Cl2 + BH2Cl", "note": "Its own record has doubts.", "ωB97M-V": 83.9, "PW6B95-D3(BJ)": 90.8, "PBE0-D3(BJ)": 90.6, "r²SCAN-D4": 99.5}, {"member": "Ti(CH3)Cl3 + CH3CH(CH3)OH → Ti(CH3CH(CH3)O)(CH3)Cl2 + HCl", "ωB97M-V": -14.9, "PW6B95-D3(BJ)": -11.3, "PBE0-D3(BJ)": -11.1, "r²SCAN-D4": -12.8}, {"member": "Ti(CH3)Cl3 + CH3OH → Ti(CH3O)(CH3)Cl2 + HCl", "ωB97M-V": -10.1, "PW6B95-D3(BJ)": -7.1, "PBE0-D3(BJ)": -5.8, "r²SCAN-D4": -8.1}, {"member": "Ti(CH3)Cl3 + H2O2 → Ti(CH3)(OOH)Cl2 + HCl", "ωB97M-V": -3.0, "PW6B95-D3(BJ)": 1.5, "PBE0-D3(BJ)": 3.6, "r²SCAN-D4": -8.3}, {"member": "Ti(CH3)Cl3 + HCOOH → Ti(HCOO)(CH3)Cl2 + HCl", "note": "Its own record has doubts.", "ωB97M-V": 13.9, "PW6B95-D3(BJ)": 18.3, "PBE0-D3(BJ)": 22.0, "r²SCAN-D4": 16.3}, {"member": "Ti(CH3)Cl3 + HI → Ti(CH3)Cl2I + HCl", "ωB97M-V": 17.4, "PW6B95-D3(BJ)": 11.6, "PBE0-D3(BJ)": 11.0, "r²SCAN-D4": 14.0}, {"member": "Ti(CH3)Cl3 + HN(CH3)2 → Ti(N(CH3)2)(CH3)Cl2 + HCl", "ωB97M-V": 46.5, "PW6B95-D3(BJ)": 49.4, "PBE0-D3(BJ)": 47.6, "r²SCAN-D4": 49.6}, {"member": "Ti(CH3)Cl3 + N2H4 → Ti(NH2NH)(CH3)Cl2 + HCl", "ωB97M-V": 20.4, "PW6B95-D3(BJ)": 23.9, "PBE0-D3(BJ)": 23.6, "r²SCAN-D4": 24.3}, {"member": "Ti(CH3)Cl3 + Si2Cl6 → Ti(SiCl3)(CH3)Cl2 + SiCl4", "ωB97M-V": 76.4, "PW6B95-D3(BJ)": 85.1, "PBE0-D3(BJ)": 89.1, "r²SCAN-D4": 97.7}, {"member": "Ti(CH3)Cl3 + Si2H6 → Ti(SiH3)(CH3)Cl2 + SiH3Cl", "ωB97M-V": 86.2, "PW6B95-D3(BJ)": 95.2, "PBE0-D3(BJ)": 99.2, "r²SCAN-D4": 108.7}, {"member": "Ti(CH3)Cl3 + Si2H6 → TiH(CH3)Cl2 + SiH3SiH2Cl", "ωB97M-V": 97.0, "PW6B95-D3(BJ)": 107.3, "PBE0-D3(BJ)": 107.8, "r²SCAN-D4": 117.0}, {"member": "Ti(CH3)Cl3 + SiH(CH3)3 → TiH(CH3)Cl2 + SiCl(CH3)3", "ωB97M-V": 66.9, "PW6B95-D3(BJ)": 79.0, "PBE0-D3(BJ)": 78.3, "r²SCAN-D4": 86.4}, {"member": "Ti(CH3)Cl3 + SiH2Cl2 → Ti(SiHCl2)(CH3)Cl2 + HCl", "ωB97M-V": 176.6, "PW6B95-D3(BJ)": 176.7, "PBE0-D3(BJ)": 172.4, "r²SCAN-D4": 189.8}, {"member": "Ti(CH3)Cl3 + SiH2Cl2 → TiH(CH3)Cl2 + SiHCl3", "ωB97M-V": 88.0, "PW6B95-D3(BJ)": 99.0, "PBE0-D3(BJ)": 99.0, "r²SCAN-D4": 106.3}, {"member": "Ti(CH3)Cl3 + SiH2I2 → Ti(CH3)Cl2I + SiH2ClI", "ωB97M-V": 1.8, "PW6B95-D3(BJ)": -0.4, "PBE0-D3(BJ)": 1.8, "r²SCAN-D4": -0.1}, {"member": "Ti(CH3)Cl3 + SiH3N(CH3)2 → Ti(N(CH3)2)(CH3)Cl2 + SiH3Cl", "ωB97M-V": 7.0, "PW6B95-D3(BJ)": 7.2, "PBE0-D3(BJ)": 5.5, "r²SCAN-D4": 7.2}, {"member": "Ti(CH3)Cl3 + SiH4 → Ti(SiH3)(CH3)Cl2 + HCl", "ωB97M-V": 179.0, "PW6B95-D3(BJ)": 182.2, "PBE0-D3(BJ)": 177.1, "r²SCAN-D4": 194.2}, {"member": "Ti(CH3)Cl3 + SiHCl3 → Ti(SiCl3)(CH3)Cl2 + HCl", "ωB97M-V": 171.5, "PW6B95-D3(BJ)": 172.2, "PBE0-D3(BJ)": 168.1, "r²SCAN-D4": 187.0}, {"member": "Ti(CH3)Cl3 + Zn(C2H5)2 → Ti(C2H5)(CH3)Cl2 + Zn(C2H5)Cl", "note": "Its own record has doubts.", "ωB97M-V": -0.2, "PW6B95-D3(BJ)": 3.5, "PBE0-D3(BJ)": 3.8, "r²SCAN-D4": 9.9}], "agreement": {"margin": 4.0, "all methods": {"on_each_member's_sign": {"agree": 22, "disagree": 0, "too_close_to_tell": 5}, "on_each_pair's_order": {"agree": 314, "disagree": 5, "too_close_to_tell": 32}}, "PW6B95-D3(BJ) against ωB97M-V": {"on_each_member's_sign": {"agree": 22, "disagree": 0, "too_close_to_tell": 5}, "on_each_pair's_order": {"agree": 322, "disagree": 1, "too_close_to_tell": 28}, "mean_difference": 4.26, "mean_absolute_difference_as_percent_of_the_mean_size": 10.2, "mean_absolute_difference_in_changes_between_members_as_percent_of_their_mean_size": 7.7}, "PBE0-D3(BJ) against ωB97M-V": {"on_each_member's_sign": {"agree": 23, "disagree": 0, "too_close_to_tell": 4}, "on_each_pair's_order": {"agree": 318, "disagree": 2, "too_close_to_tell": 31}, "mean_difference": 4.27, "mean_absolute_difference_as_percent_of_the_mean_size": 11.8, "mean_absolute_difference_in_changes_between_members_as_percent_of_their_mean_size": 10.0}, "r²SCAN-D4 against ωB97M-V": {"on_each_member's_sign": {"agree": 22, "disagree": 0, "too_close_to_tell": 5}, "on_each_pair's_order": {"agree": 319, "disagree": 4, "too_close_to_tell": 28}, "mean_difference": 8.75, "mean_absolute_difference_as_percent_of_the_mean_size": 20.1, "mean_absolute_difference_in_changes_between_members_as_percent_of_their_mean_size": 15.3}}}, {"quantity": "the enthalpy of the fastest path's highest saddle over the free reactants at 298 K, in kJ/mol", "methods_and_checks": ["Single points in def2-TZVPD in PySCF, on ωB97X-D3(BJ) structures (or in a few cases ωB97X-V's) that the learned potential OrbMol-v2 proposed, with harmonic thermal terms. Each is one reaction of free molecules in the gas, which was listed by rule, and the pair may react faster in another way. Against measurements on small molecules, ωB97M-V missed three of our five marks. Its reaction enthalpies are off by 7 kJ/mol on average (8%) in 27 cases with no transition metal, which passed, and by 20 (24%) in 14 with one, which missed. Its 16 rates of abstraction are off threefold on average, which passed. Its 12 other rates are off twentyfold, and their changes between like cases by 106%, which missed. The worst are its only two of transition metals: Ti(NMe2)4 with NH3 is ten million times too slow, for no known reason, and Fe(CO)4 with H2, which changes spin, 20,000 times too fast. Its 20 activation energies are off by 7 kJ/mol (42%), which missed. In that order CCSD(T), which lacks that Ti case, is off by 6%, 16%, elevenfold, eightfold and 21%. Four more cases have no calculated rate. Nearly all the rates are of silanes and germanes, and none is of Mo, W, Ru, Rh or Ir, nor of an exchange between centres, a silylation, an addition to an oxo or a transfer of O."], "members": [{"member": "Ti(CH3)Cl3 + (CH3)2NNH2 → Ti(CH3N(CH3)NH)(CH3)Cl2 + HCl", "ωB97M-V": 18.3, "PW6B95-D3(BJ)": 18.6, "PBE0-D3(BJ)": 8.5, "r²SCAN-D4": 11.3}, {"member": "Ti(CH3)Cl3 + (CH3)3CNH2 → Ti((CH3)3CNH)(CH3)Cl2 + HCl", "ωB97M-V": 56.9, "PW6B95-D3(BJ)": 55.7, "PBE0-D3(BJ)": 44.3, "r²SCAN-D4": 44.7}, {"member": "Ti(CH3)Cl3 + CH3CH(CH3)OH → Ti(CH3CH(CH3)O)(CH3)Cl2 + HCl", "ωB97M-V": 9.1, "PW6B95-D3(BJ)": 11.0, "PBE0-D3(BJ)": 3.6, "r²SCAN-D4": -1.9}, {"member": "Ti(CH3)Cl3 + CH3OH → Ti(CH3O)(CH3)Cl2 + HCl", "ωB97M-V": 16.5, "PW6B95-D3(BJ)": 18.4, "PBE0-D3(BJ)": 11.7, "r²SCAN-D4": 5.6}, {"member": "Ti(CH3)Cl3 + H2O2 → Ti(CH3)(OOH)Cl2 + HCl", "ωB97M-V": 21.4, "PW6B95-D3(BJ)": 22.1, "PBE0-D3(BJ)": 19.0, "r²SCAN-D4": 3.5}, {"member": "Ti(CH3)Cl3 + HI → Ti(CH3)Cl2I + HCl", "ωB97M-V": 62.9, "PW6B95-D3(BJ)": 50.4, "PBE0-D3(BJ)": 42.8, "r²SCAN-D4": 43.3}, {"member": "Ti(CH3)Cl3 + HN(CH3)2 → Ti(N(CH3)2)(CH3)Cl2 + HCl", "ωB97M-V": 53.7, "PW6B95-D3(BJ)": 55.0, "PBE0-D3(BJ)": 40.5, "r²SCAN-D4": 37.7}, {"member": "Ti(CH3)Cl3 + N2H4 → Ti(NH2NH)(CH3)Cl2 + HCl", "ωB97M-V": 4.7, "PW6B95-D3(BJ)": 6.7, "PBE0-D3(BJ)": -8.2, "r²SCAN-D4": -11.2}, {"member": "Ti(CH3)Cl3 + Si2Cl6 → Ti(SiCl3)(CH3)Cl2 + SiCl4", "ωB97M-V": 205.5, "PW6B95-D3(BJ)": 183.8, "PBE0-D3(BJ)": 200.1, "r²SCAN-D4": 213.7}, {"member": "Ti(CH3)Cl3 + Si2H6 → Ti(SiH3)(CH3)Cl2 + SiH3Cl", "ωB97M-V": 167.4, "PW6B95-D3(BJ)": 154.1, "PBE0-D3(BJ)": 158.1, "r²SCAN-D4": 170.3}, {"member": "Ti(CH3)Cl3 + Si2H6 → TiH(CH3)Cl2 + SiH3SiH2Cl", "ωB97M-V": 115.1, "PW6B95-D3(BJ)": 107.1, "PBE0-D3(BJ)": 101.9, "r²SCAN-D4": 111.1}, {"member": "Ti(CH3)Cl3 + SiH(CH3)3 → TiH(CH3)Cl2 + SiCl(CH3)3", "ωB97M-V": 96.9, "PW6B95-D3(BJ)": 91.8, "PBE0-D3(BJ)": 87.2, "r²SCAN-D4": 96.3}, {"member": "Ti(CH3)Cl3 + SiH2Cl2 → Ti(SiHCl2)(CH3)Cl2 + HCl", "ωB97M-V": 189.3, "PW6B95-D3(BJ)": 178.9, "PBE0-D3(BJ)": 165.8, "r²SCAN-D4": 177.5}, {"member": "Ti(CH3)Cl3 + SiH2Cl2 → TiH(CH3)Cl2 + SiHCl3", "ωB97M-V": 108.4, "PW6B95-D3(BJ)": 106.1, "PBE0-D3(BJ)": 105.3, "r²SCAN-D4": 115.6}, {"member": "Ti(CH3)Cl3 + SiH2I2 → Ti(CH3)Cl2I + SiH2ClI", "ωB97M-V": 95.4, "PW6B95-D3(BJ)": 81.5, "PBE0-D3(BJ)": 82.6, "r²SCAN-D4": 91.5}, {"member": "Ti(CH3)Cl3 + SiH3N(CH3)2 → Ti(N(CH3)2)(CH3)Cl2 + SiH3Cl", "ωB97M-V": 31.0, "PW6B95-D3(BJ)": 26.5, "PBE0-D3(BJ)": 27.0, "r²SCAN-D4": 32.3}, {"member": "Ti(CH3)Cl3 + SiH4 → Ti(SiH3)(CH3)Cl2 + HCl", "ωB97M-V": 189.8, "PW6B95-D3(BJ)": 183.8, "PBE0-D3(BJ)": 170.3, "r²SCAN-D4": 182.2}, {"member": "Ti(CH3)Cl3 + SiHCl3 → Ti(SiCl3)(CH3)Cl2 + HCl", "ωB97M-V": 196.8, "PW6B95-D3(BJ)": 183.9, "PBE0-D3(BJ)": 170.9, "r²SCAN-D4": 181.6}, {"member": "Ti(CH3)Cl3 + Zn(C2H5)2 → Ti(C2H5)(CH3)Cl2 + Zn(C2H5)Cl", "note": "Its own record has doubts.", "ωB97M-V": 0.3, "PW6B95-D3(BJ)": -7.8, "PBE0-D3(BJ)": -2.7, "r²SCAN-D4": -0.8}], "agreement": {"margin": 4.0, "all methods": {"on_each_member's_sign": {"agree": 15, "disagree": 1, "too_close_to_tell": 3}, "on_each_pair's_order": {"agree": 157, "disagree": 5, "too_close_to_tell": 9}}, "PW6B95-D3(BJ) against ωB97M-V": {"on_each_member's_sign": {"agree": 18, "disagree": 0, "too_close_to_tell": 1}, "on_each_pair's_order": {"agree": 159, "disagree": 2, "too_close_to_tell": 10}, "mean_difference": -5.88, "mean_absolute_difference_as_percent_of_the_mean_size": 7.8, "mean_absolute_difference_in_changes_between_members_as_percent_of_their_mean_size": 9.4}, "PBE0-D3(BJ) against ωB97M-V": {"on_each_member's_sign": {"agree": 16, "disagree": 1, "too_close_to_tell": 2}, "on_each_pair's_order": {"agree": 161, "disagree": 1, "too_close_to_tell": 9}, "mean_difference": -11.1, "mean_absolute_difference_as_percent_of_the_mean_size": 12.9, "mean_absolute_difference_in_changes_between_members_as_percent_of_their_mean_size": 9.7}, "r²SCAN-D4 against ωB97M-V": {"on_each_member's_sign": {"agree": 15, "disagree": 1, "too_close_to_tell": 3}, "on_each_pair's_order": {"agree": 160, "disagree": 2, "too_close_to_tell": 9}, "mean_difference": -7.11, "mean_absolute_difference_as_percent_of_the_mean_size": 10.6, "mean_absolute_difference_in_changes_between_members_as_percent_of_their_mean_size": 11.8}}}]}